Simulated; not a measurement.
{"formula": "Ag2PoAt", "space_group": "P-1", "property": "Bader charges", "method": {"name": "r²SCAN+rVV10, with Bader's analysis of the density", "program": "our DFT code", "known_error": "In our tests on over 100 crystals, our DFT code's and VASP's mean charges of an element differed by 0.01 e in the median, and by about 0.3 e at most, in perchlorates, where our DFT code's match a calculation with all the electrons."}, "notes": ["A Bader charge is not an oxidation state: in a salt it's usually smaller, and in an alloy it also counts how the atoms share the space.", "Our own script averages the atoms' charges, and gives any maximum of the density on a bond between two like atoms of a non-metal or metalloid to those atoms.", "Electrons between the atoms, as in an electride, count as an atom's unless the density has a maximum there.", "The values leave out spin–orbit coupling.", "The remaining notes are on the crystal's structure and ground state.", "Nearly all the compounds of At and Po from which the hull is built are copies of like elements' compounds, so a missing competing phase is likelier than usual.", "Spin–orbit coupling, left out unless a result names it, is strong in At. In our r²SCAN tests it raised four astatides' formation energies by 0.2 eV per At atom, lowered KAtF₄'s by as much, and narrowed the astatides' gaps by up to 0.9 eV."], "structure": {"cell": {"a": 4.536, "b": 6.853, "c": 8.351, "alpha": 83.72, "beta": 87.15, "gamma": 74.09}, "sites": [["Ag", "2i", 0.0156, 0.351, 0.2989], ["Ag", "2i", 0.1914, 0.9741, 0.1562], ["Po", "2i", 0.431, 0.7089, 0.9057], ["At", "2i", 0.2195, 0.2218, 0.631]], "relaxed_in": "r²SCAN+rVV10", "starting_structure": "a guess, made by putting other elements into another crystal's structure, with its cell estimated from like compounds, by learned potentials and a fit to DFT's volumes"}, "values": {"mean_charges_e": {"Ag": 0.15, "Po": -0.03, "At": -0.27}, "mean_basin_volumes_Å3": {"Ag": 23.0, "Po": 34.6, "At": 43.5}}, "ground_state": {"method": "r²SCAN+rVV10", "program": "our DFT code", "energy_above_hull_meV_per_atom": 64, "magnetic_order": "none"}, "notes_on_the_results": {"notes": ["The remaining notes are on the crystal's structure and ground state.", "Spin–orbit coupling takes the ground state's density of states at the Fermi level from 0.06 to 0.03 per eV per atom."]}, "run_times": {"this_property": ["Our DFT code, r²SCAN+rVV10 single point with Bader charges (8 atoms, 385 k-points): 40 s on 16 vCPUs (Intel Xeon)."]}}